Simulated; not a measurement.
{"formula": "LiLuF4", "space_group": "I4_1/a", "property": "the elastic constants, and the bulk, shear and Young's moduli, in HSE06", "method": {"name": "small strains in HSE06, starting from the crystal as relaxed in HSE06", "program": "dft", "run_in": "HSE06", "as_run": ["The DFT code strained the relaxed crystal in HSE06. Its stresses are corrected for a coarse k-mesh by runs of r²SCAN."], "in_general": "The crystal is relaxed in HSE06, with D3 dispersion if its ground state is in HSE06+D3 or has layers, chains or molecules, and strained slightly along each independent direction, in its magnetic order. Each cell's atoms are relaxed on a coarse k-mesh, and r²SCAN's change of stress on a fine one corrects for that, except in magnetic, correlated or nearly gapless insulators. The moduli are Hill's means at 0 K. The DFT code relaxes the crystal and each strained cell's atoms, and gives the stresses. Our own scripts combine them and fit the constants."}, "notes": ["The DFT code strained the relaxed crystal in HSE06. Its stresses are corrected for a coarse k-mesh by runs of r²SCAN."], "structure": {"origin_choice": 2, "cell": {"a": 5.139, "c": 10.572}, "sites": [["Li", "4a", 0, 0.25, 0.125], ["Lu", "4b", 0, 0.25, 0.625], ["F", "16f", 0.1666, 0.0342, 0.7945]], "relaxed_in": "HSE06", "starting_structure": "a guess, made by putting other elements into another crystal's structure, and relaxing or resizing it with learned potentials"}, "values": {"bulk_modulus_in_HSE06_in_GPa": 88, "shear_modulus_in_HSE06_in_GPa": 37, "Young's_modulus_in_HSE06_in_GPa": 98}, "notes_on_the_results": {"notes": ["Elastic constants in GPa (atoms relaxed under strains of about 1%, x along a and y in the plane of a and b): C₁₁ = 134, C₁₂ = 54.9, C₁₃ = 63.1, C₃₃ = 172, C₄₄ = 42.2, C₆₆ = 26.0, C₁₆ = 11.6.", "A polycrystal, by Hill's mean: bulk modulus 88.3 GPa, shear modulus 37.2 GPa, Young's modulus 97.8 GPa, Poisson's ratio 0.32.", "Held at HSE06's lattice and not its own, and with its atoms relaxed, r²SCAN gives a bulk modulus of 85.9 GPa and a shear modulus of 35.8 GPa."]}, "run_times": {"this_calculation": ["r²SCAN relaxation in a fixed cell for the elastic constants (12 atoms, 128 k-points, 3 steps): 32 s on 4 vCPUs (Intel Xeon).", "r²SCAN relaxation in a fixed cell for the elastic constants, 4 runs (12 atoms, 128 k-points, 4 steps): 8 to 10 s each on 16 vCPUs, summing to 37 s.", "HSE06 relaxation in a fixed cell for the elastic constants, 4 runs (12 atoms, 3×3×3 k-mesh): from 9 s (2 steps) to 11 s (3 steps) on 16 vCPUs, summing to 39 s.", "r²SCAN single point for the elastic constants, 8 runs (12 atoms): from 5 s (3×3×3 k-mesh) to 38 s (128 k-points) on 4 vCPUs, summing to 1.8 min.", "Together these used 29 vCPU-minutes."]}}